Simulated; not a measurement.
{"property": "binding of a point defect to a dislocation", "host": "W", "host_structure": "bcc", "dislocation": "1/2⟨111⟩ screw dislocation", "burgers_vector": "1/2⟨111⟩, 2.73 Å long", "line": "⟨111⟩", "defect": "Cr in place of W", "series": ["Substitutes for W, and its vacancy, at the 1/2⟨111⟩ screw dislocation in W, by defect", "Cr in place of W at the dislocations of W, by dislocation", "Substitutional Cr at the 1/2⟨111⟩ screw dislocation in bcc elements, by host"], "definition": "The defect's energy in the perfect crystal less that at its best place found at the core, each over the same cell without it, so that a positive value means attraction. The defect is defined by the atoms added and removed, and may take any shape.", "cell": "A periodic cell of 693 atoms, 8.2 Å long along the line, has two straight dislocations of opposite sign. Each lies 24 Å from the nearest other, and the cell was strained to cancel its mean normal stresses across the line, which leaves shear stresses of up to 0.2 GPa. One dislocation takes the defect.", "method": "Plane-wave PAW DFT in our DFT code, at 0 K, with no vibrations or spin–orbit coupling. Every run has a cutoff of 330 eV (the middle of its fade, and below the program's default for many elements), with our DFT code's larger frozen core for W, and Gaussian smearing of 0.25 eV. PBEsol relaxed the structures, at its own lattice. The values in r²SCAN and RPBE are single points on those, scaled to each one's own volume. Each supercell's energy follows our DFT code's search for lower electronic states, magnetic ones included. The reference is a perfect supercell of 216 atoms with the same length along the line. Forces are under 0.02 eV/Å, with the atoms over 11 Å across the line from the defect held, on a 1×1×2 k-mesh that is shifted by a quarter step. Half-shifted meshes of 2×2×7 and 3×3×8 in the two cells, run from the same moments with no new search, change PBEsol's binding by +0.00 eV, which is added to each method's value. They also decide between places within 0.08 eV.", "search": "At the core the learned potential PET-OMat made 22 relaxations, from unlike sites and from random leaps. DFT relaxed 4 structures: the lowest of those and some sites picked for their strain or bonding. The perfect crystal was searched likewise, with 1 in DFT.", "known_errors": "This kind of calculation narrowly missed its check against measurements. r²SCAN gave 9 of 13 bindings within a factor of 1.5 (median error 18%), while H in Al, N in Fe, O in Ta and Ag in Al were 36 to 70% too weak. Differences between like cases had 13 of 16 signs right, but a median error of 53%, where 50% was allowed. That covers only the hosts Al, Fe, Ni, Cu, Ag, Ta and W. In a test with embedded-atom potentials, this cell bound a vacancy 0% more strongly in W and 6% more strongly in Fe than a cell over twice as wide. In 5 DFT repeats, a line at least half as long again changed the binding by 0.015 eV (3%) on average. In 11 random cases, a search twice as wide and from another seed changed none by over 0.03 eV (3%). On nine bindings in Al, Cu, Mo and W, eight of them in smaller cells, r²SCAN in VASP differed by 0.012 eV (2%) on average, and by at most 0.035 eV (9%). On 27 in Al, Nb and Ta it differed by 0.029 eV (4%) on average, and most for Fe, whose moments differed too: by 0.12 eV (14%) in Ta, and by 0.23 eV in Nb, where our DFT code found no binding. In 58 tests of r²SCAN, PBEsol and RPBE on small cells, these settings gave forces within 0.5% of those at 600 eV with the default cores.", "binding_energy_eV": {"PBEsol": 0.18, "r²SCAN": 0.17, "RPBE": 0.16}, "agreement": "All find attraction. They span 0.02 eV, or 12% of their mean size.", "by_place": {"about": "PBEsol's binding at each unlike place that it relaxed, on the relaxations' mesh, plus the finer meshes' change of the best place's binding. So the other rows can be 0.1 eV off.", "columns": ["x from the core's middle (Å)", "y", "the clean site's volume (% over the crystal's)", "nearest atoms", "binding (eV)"], "rows": [[0.0, 1.5, 3.4, "12 W at 2.61–3.23 Å", 0.18], [2.7, 1.5, 1.4, "12 W at 2.61–3.16 Å", 0.16], [-14.2, -9.7, 0.1, "14 W at 2.69–3.15 Å", -0.01], [-12.9, -12.0, 0.1, "14 W at 2.70–3.15 Å", -0.01, "between the dislocations"]]}, "structures_in_PBEsol": {"about": "Of the main states. Atoms are given in Å from the guest, with z along the line, and at the core y normal to {110}. The crystal's nearest neighbours are 2.73 Å apart. A Löwdin charge depends on its basis, and suits only a comparison of the two places.", "clean_core": {"atoms_unlike_the_crystal's_by_common_neighbour_analysis_in_2.73_ang_of_line": {"other": 3}}, "at_the_core": {"ang_from_the_core's_middle": 1.5, "clean_site's_Voronoi_volume_percent_over_the_crystal's": 3.4, "nearest_atoms": "12 W at 2.61–3.23 Å", "ang_off_its_site": 0.02, "host_atoms_that_moved_over_0.3_bonds": 0, "Lowdin_charge_e": 0.33, "moment_added_to_the_cell_muB": 0.0, "atoms": ["Cr 0.00 0.00 0.00", "W -2.57 -0.03 -0.43", "W 2.58 -0.03 0.42", "W 0.01 -0.02 2.67", "W 0.00 -0.02 -2.68", "W -1.28 2.19 1.05", "W 1.29 2.19 -1.06", "W -1.29 -2.27 -0.90", "W 1.30 -2.27 0.89", "W 1.30 2.20 1.66", "W -1.29 2.20 -1.66", "W -1.32 -2.30 1.83", "W 1.33 -2.30 -1.84", "W -2.63 -0.03 2.30", "W 2.64 -0.03 -2.31"]}, "in_the_perfect_crystal": {"nearest_atoms": "14 W at 2.70–3.14 Å", "ang_off_its_site": 0.0, "host_atoms_that_moved_over_0.3_bonds": 0, "Lowdin_charge_e": 0.35, "moment_added_to_the_cell_muB": 0.0, "atoms": ["Cr 0.00 0.00 0.00", "W -1.27 -2.20 0.90", "W 1.27 -2.20 -0.90", "W -2.55 0.00 -0.90", "W 1.27 2.21 -0.90", "W 2.55 0.00 0.90", "W -1.27 2.21 0.90", "W 0.00 0.00 2.71", "W 0.00 0.00 -2.71", "W 1.28 -2.22 1.81", "W -1.28 -2.22 -1.81", "W -1.28 2.22 -1.81", "W -2.56 0.00 1.81", "W 1.28 2.22 1.81", "W 2.56 0.00 -1.82"]}}, "run_times": ["PBEsol relaxation of the host alone in the dipole's cell, with a search for lower electronic states, in our DFT code (693 atoms): 180 s on one H200.", "a search of a defect's sites and shapes, with the learned potential PET-OMat, 2 runs (216 to 693 atoms): 66 s each on 16 vCPUs (AMD EPYC, Intel Xeon).", "PBEsol relaxation of the defect in the dipole's cell, with a search for lower electronic states, in our DFT code, 4 runs (693 atoms): 149 to 167 s each on one H200.", "PBEsol single point of the host alone in the dipole's cell, on a finer mesh, in our DFT code (693 atoms): 105 s on one H100.", "PBEsol single point of the defect in the dipole's cell, on a finer mesh, in our DFT code, 2 runs (693 atoms): 101 to 107 s each on one H200.", "r²SCAN single point of the defect in the dipole's cell, with a search for lower electronic states, in our DFT code (693 atoms): 222 s on one H200.", "r²SCAN single point of the host alone in the dipole's cell, with a search for lower electronic states, in our DFT code (693 atoms): 254 s on one H200.", "RPBE single point of the defect in the dipole's cell, with a search for lower electronic states, in our DFT code (693 atoms): 172 s on one H200.", "RPBE single point of the host alone in the dipole's cell, with a search for lower electronic states, in our DFT code (693 atoms): 140 s on one H200.", "PBEsol relaxation of the host alone in the perfect supercell, with a search for lower electronic states, in our DFT code (216 atoms): 1,036 s on 8 vCPUs (AMD EPYC).", "PBEsol relaxation of the defect in the perfect supercell, with a search for lower electronic states, in our DFT code, which lacked memory, which ended unfinished: 1,301 s on 8 vCPUs (AMD EPYC).", "PBEsol relaxation of the defect in the perfect supercell, with a search for lower electronic states, in our DFT code (216 atoms): 496 s on 16 vCPUs (Intel Xeon).", "PBEsol single point of the host alone in the perfect supercell, on a finer mesh, in our DFT code (216 atoms): 25 s on one H200.", "PBEsol single point of the defect in the perfect supercell, on a finer mesh, in our DFT code (216 atoms): 28 s on one H200.", "r²SCAN single point of the defect in the perfect supercell, with a search for lower electronic states, in our DFT code (216 atoms): 1,849 s on 8 vCPUs (AMD EPYC).", "r²SCAN single point of the host alone in the perfect supercell, with a search for lower electronic states, in our DFT code (216 atoms): 1,299 s on 8 vCPUs (AMD EPYC).", "RPBE single point of the defect in the perfect supercell, with a search for lower electronic states, in our DFT code (216 atoms): 1,247 s on 8 vCPUs (AMD EPYC).", "RPBE single point of the host alone in the perfect supercell, with a search for lower electronic states, in our DFT code (216 atoms): 767 s on 8 vCPUs (AMD EPYC)."]}